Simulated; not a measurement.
{"formula": "Ca2Ag3TaO6", "space_group": "C2/m", "property": "phonon spectrum", "method": {"name": "harmonic phonons by finite displacements in r²SCAN", "program": "The DFT code for the forces and phonopy 4.13 for the interpolation, with our own scripts for the force constants and sums", "known_error": "In our tests of r²SCAN on insulators without moments, the highest optical frequency at Γ, without any longitudinal shift, was typically 1.3% from the measured one (91 crystals) and the entropy at 298 K 1.2% (62), with nine in ten within about 6 and 4%, but one soft polar mode was 30% too low."}, "notes": ["The force constants are from frozen waves at 6 distinct wavevectors, on a superlattice that is at least 11 Å across.", "The LO–TO splitting is from Born charges and ε∞ found by perturbation theory with r²SCAN.", "The sums over the modes are given whether or not the crystal survives to each temperature, and leave out anharmonicity and thermal expansion.", "An instability between the calculated wavevectors could be missed, as could a weak one to a uniform strain.", "The Debye temperature is that of a Debye spectrum with the same mean frequency, and can lie far from the usual one, which rests on the sound waves.", "The dispersion's lines are in the reciprocal axes of the conventional cell, and run from Γ up to the wave that doubles the primitive cell. A point with * is interpolated, which is least sure for the lowest branches, and can make a real mode imaginary. At ζ = 0 the longitudinal modes have their shift for that direction.", "Wavevectors q are in the reciprocal axes of the conventional cell. After ≡ comes the shortest equivalent one.", "The values leave out spin–orbit coupling.", "The remaining notes are on the crystal's structure and ground state.", "r²SCAN puts Cu's and Ag's filled d levels too high, so such a compound's gap is typically 0.8 to 1.5 eV too narrow, and can close."], "values": {"has_imaginary_modes": false, "highest_frequency_cm-1": 761, "optical_frequencies_at_gamma_cm-1": [40, 52, 59, 75, 85, 85, 109, 112, 139, 139, 253, 259, 260, 286, 296, 296, 312, 325, 326, 339, 344, 361, 366, 409, 421, 430, 513, 530, 562, 568, 586, 588, 743], "frequencies_at_zone_boundary_cm-1": {"q = (0, 0, 1/2)": [28, 30, 41, 51, 63, 64, 65, 69, 109, 112, 137, 144, 175, 186, 258, 260, 286, 296, 298, 314, 315, 334, 337, 343, 360, 365, 401, 423, 428, 530, 561, 561, 590, 592, 666, 761], "q = (1, 0, 0) ≡ (0, 1, 0)": [36, 46, 47, 55, 58, 60, 72, 78, 102, 117, 139, 160, 193, 203, 209, 214, 271, 282, 315, 323, 327, 337, 347, 350, 354, 413, 424, 467, 482, 486, 509, 580, 586, 590, 595, 743], "q = (1/2, 1/2, 1/2)": [39, 48, 56, 60, 62, 71, 95, 103, 117, 128, 141, 159, 183, 184, 189, 217, 275, 281, 315, 323, 327, 337, 341, 352, 358, 404, 423, 459, 462, 490, 521, 574, 589, 592, 598, 753], "q = (1, 0, 1/2) ≡ (0, 1, 1/2)": [45, 53, 61, 62, 65, 71, 102, 119, 126, 146, 152, 152, 161, 164, 189, 218, 281, 286, 313, 320, 322, 335, 346, 349, 353, 407, 418, 467, 469, 491, 513, 574, 590, 593, 595, 758], "q = (1/2, 1/2, 0)": [47, 52, 53, 54, 60, 74, 77, 93, 110, 127, 136, 147, 193, 196, 201, 216, 275, 289, 308, 317, 335, 338, 342, 349, 357, 414, 418, 467, 476, 488, 514, 572, 588, 590, 600, 750]}, "dispersion_cm-1": {"(ζ, 0, 0)": {"ζ = 0": [0, 0, 0, 40, 52, 59, 75, 85, 85, 109, 112, 139, 141, 253, 259, 260, 286, 296, 296, 312, 326, 339, 344, 357, 366, 409, 421, 430, 444, 513, 548, 562, 568, 586, 631, 743], "ζ = 1/2*": [45, 47, 54, 59, 60, 73, 78, 104, 106, 110, 132, 168, 177, 179, 212, 237, 272, 288, 310, 318, 334, 337, 346, 358, 361, 388, 418, 468, 477, 489, 516, 571, 582, 590, 607, 750], "ζ = 1": [36, 46, 47, 55, 58, 60, 72, 78, 102, 117, 139, 160, 193, 203, 209, 214, 271, 282, 315, 323, 327, 337, 347, 350, 354, 413, 424, 467, 482, 486, 509, 580, 586, 590, 595, 743]}, "(0, ζ, 0)": {"ζ = 0": [0, 0, 0, 40, 52, 59, 75, 85, 85, 109, 112, 139, 139, 253, 259, 260, 286, 296, 296, 312, 325, 335, 344, 361, 365, 409, 421, 430, 465, 513, 530, 568, 586, 588, 600, 743], "ζ = 1/2*": [23, 35, 46, 47, 56, 58, 77, 91, 96, 108, 120, 150, 163, 221, 222, 241, 285, 289, 312, 320, 325, 334, 346, 357, 357, 412, 426, 442, 474, 503, 518, 573, 588, 592, 595, 743], "ζ = 1": [36, 46, 47, 55, 58, 60, 72, 78, 102, 117, 139, 160, 193, 203, 209, 214, 271, 282, 315, 323, 327, 337, 347, 350, 354, 413, 424, 467, 482, 486, 509, 580, 586, 590, 595, 743]}, "(0, 0, ζ)": {"ζ = 0": [0, 0, 0, 40, 52, 59, 75, 85, 85, 109, 113, 139, 139, 256, 260, 260, 286, 296, 296, 312, 325, 326, 339, 344, 361, 366, 409, 421, 430, 513, 562, 568, 586, 588, 693, 743], "ζ = 1/4*": [17, 18, 39, 53, 62, 71, 75, 76, 94, 109, 116, 138, 141, 238, 258, 260, 285, 296, 297, 314, 320, 330, 336, 354, 355, 364, 403, 426, 427, 521, 561, 564, 588, 590, 678, 753], "ζ = 1/2": [28, 30, 41, 51, 63, 64, 65, 69, 109, 112, 137, 144, 175, 186, 258, 260, 286, 296, 298, 314, 315, 334, 337, 343, 360, 365, 401, 423, 428, 530, 561, 561, 590, 592, 666, 761]}}, "density_of_states": {"bin_width_cm-1": 40, "percent_of_modes": [2, 17, 8, 7, 5, 5, 3, 7, 15, 2, 5, 4, 4, 1, 9, 2, 0, 0, 3, 0]}, "mean_frequency_cm-1": 295, "mean_frequency_by_element_cm-1": {"Ag": 104, "Ca": 235, "Ta": 163, "O": 432}, "debye_temperature_of_the_mean_frequency_K": 565, "widest_gap_cm-1": 50, "branch_groups": [{"branches": 35, "range_cm-1": [0, 693], "kinetic_energy_percent": {"O": 49, "Ag": 26, "Ca": 17}}, {"branches": 1, "range_cm-1": [743, 761], "kinetic_energy_percent": {"O": 98}}], "zero_point_energy_meV_per_atom": 54.8, "vibrational_free_energy_meV_per_atom": {"50 K": 54, "100 K": 51, "200 K": 36, "298 K": 14, "600 K": -94, "1000 K": -294}, "vibrational_entropy_J_per_K_mol_atoms": {"50 K": 3.7, "100 K": 9.1, "200 K": 18.5, "298 K": 26.0, "600 K": 41.5, "1000 K": 53.8}, "isochoric_heat_capacity_J_per_K_mol_atoms": {"50 K": 5.6, "100 K": 10.3, "200 K": 17.0, "298 K": 20.4, "600 K": 23.6, "1000 K": 24.4}, "isochoric_specific_heat_at_298_K_J_per_g_K": 0.359, "mean_on_site_force_constant_N_per_m": {"Ag": 129, "Ca": 152, "Ta": 418, "O": 197}, "rms_displacement_along_one_axis_at_298_K_Å": {"Ag": 0.13, "Ca": 0.093, "Ta": 0.071, "O": 0.089}, "rms_displacement_along_one_axis_at_0_K_Å": {"Ag": 0.047, "Ca": 0.048, "Ta": 0.029, "O": 0.055}, "rms_displacement_by_axis_at_298_K_Å": {"Ag": {"a": 0.15, "b": 0.148, "c": 0.086}, "Ca": {"a": 0.076, "b": 0.076, "c": 0.117}, "Ta": {"a": 0.068, "b": 0.07, "c": 0.073}, "O": {"a": 0.092, "b": 0.092, "c": 0.083}}}, "structure": {"cell": {"a": 5.827, "b": 10.102, "c": 6.546, "beta": 107.6}, "sites": [["Ag", "2a", 0, 0, 0], ["Ag", "4g", 0, 0.3477, 0], ["Ca", "4h", 0, 0.1667, 0.5], ["Ta", "2d", 0, 0.5, 0.5], ["O", "4i", 0.1522, 0, 0.3289], ["O", "8j", 0.0871, 0.3547, 0.3299]], "relaxed_in": "r²SCAN", "starting_structure": "a guess, made by putting other elements into another crystal's structure, and relaxing or resizing it with learned potentials"}, "ground_state": {"method": "r²SCAN", "program": "dft", "energy_above_hull_meV_per_atom": 0, "magnetic_order": "none"}, "notes_on_the_results": {"notes": ["The optical frequencies at Γ are without the shift of the longitudinal modes, which takes none above the highest.", "The zone's boundary is listed only where a wave doubles the cell. The softest mode there has 51% of its kinetic energy on Ta, 26% on O and 22% on Ca, and moves the atoms mostly along b."]}, "run_times": {"this_property": ["r²SCAN single point (12 atoms, 192 k-points): 33 s on 4 vCPUs (AMD EPYC).", "r²SCAN single point, 99 runs: from 11 s (12 atoms, 192 k-points) to 56 s (24 atoms, 96 k-points) on 16 vCPUs, summing to 43 min.", "r²SCAN DFPT permittivity and Born charges with their ground state (12 atoms, 100 k-points, further k-points of its own for the field's response): 24 s on 16 vCPUs (AMD EPYC).", "phonopy, phonon spectrum and thermal properties from given force constants (12 atoms): 6 s on 4 vCPUs (AMD EPYC).", "phonopy, phonon density of states from given force constants (12 atoms): 3 s on 4 vCPUs (AMD EPYC).", "phonopy, phonon dispersion from given force constants (12 atoms): 2 s on 4 vCPUs (AMD EPYC).", "Together these used 12 vCPU-hours."]}}